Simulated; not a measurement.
{"property": "how strain changes a point defect's energies", "host": "zinc-blende GaAs", "formula": "GaAs", "defect": "Co on a site of Ga", "symbol": "Co_Ga", "method": "Plane-wave PAW DFT, in a supercell of 256 sites with one k-point away from Γ, Gaussian smearing of 0.01 eV and no symmetry, at 0 K and without vibrations, dispersion or spin–orbit coupling. Each charge starts from its own lowest site, structure and spin, which a search of many sites, rebonded shapes and random moves had found in r²SCAN and HSE06, without strain. HSE06 relaxed the atoms to 0.005 eV/Å without strain, and to 0.01 at each strain of the series. DD-r²SCAN and r²SCAN each moved the atoms again, without strain. Each method has its own lattice and elastic constants, and its cutoff's middle is 390 eV in HSE06, 570 eV in DD-r²SCAN and 570 eV in r²SCAN. DD-r²SCAN is a dielectric-dependent global hybrid on r²SCAN, whose 8.6% of exact exchange is the inverse of r²SCAN's optical permittivity. G₀W₀ gives only the slope of the host's gap, on r²SCAN's orbitals and lattice and among 6×6×6 k-points, and warned that its gap or screening isn't converged. Each relaxed cell was searched for lower electronic states, with an open shell's net spin held. A strained one starts from the unstrained structure and magnetic order, so another form may come lower under strain. Dipoles come from the stress less the perfect supercell's, averaged over the defect's own symmetry. Charged formation energies have Kumagai and Oba's correction, with r²SCAN's static permittivity and its slope in the strain. Their dipoles take the band edge's own slope, in place of the program's estimated offset.", "known_error": "Against measurements, and as a share of their mean size, HSE06 missed the volumes of 12 dopants in Si, Ge, GaAs and diamond by 20% on average, the pressure shifts of 16 levels in Si, Ge, GaAs and InP by 19%, and the traceless dipoles of 6 defects in Si and diamond by 26%, with every clear sign right. Most of those levels' shifts are largely the band's own. No other host was checked, and so no oxide or nitride.", "definitions": "Strain and stress are positive in tension. The conventional cell's a lies along x and its b in the plane of x and y, and tensors are listed as xx, yy, zz, yz, xz and xy. The elastic dipole is minus the formation energy's slope in the strain, with the atoms' chemical potentials fixed. The relaxation volume is that energy's slope in the pressure, where 1 Å³ is 6.24 meV/GPa. It's the crystal's change of volume at a fixed number of sites. An atom's listed neighbours are only its nearest, and may leave out bonds that are over about a tenth longer. A charged defect's values depend on where its electrons go, and have the Fermi level tied to the valence band's top unless they name the conduction band. Where a strain splits either edge, dipoles and slopes take its mean, while the series takes the highest valence state and the lowest conduction one. Under biaxial strain the crystal is a film on the named plane with a free face, and under uniaxial stress a bar along the named direction with free sides, both by linear elasticity.", "notes": [], "host_crystal": {"space_group": "F-43m", "a_b_c_Å": {"HSE06": [5.684, 5.684, 5.684], "DD-r²SCAN": [5.658, 5.658, 5.658], "r²SCAN": [5.668, 5.668, 5.668]}, "volume_per_atom_Å3": {"HSE06": 22.95, "DD-r²SCAN": 22.64, "r²SCAN": 22.76}, "bulk_modulus_GPa": {"HSE06": 72, "DD-r²SCAN": 75, "r²SCAN": 72}, "elastic_constants_in_HSE06_GPa": {"C11": 117, "C12": 50, "C44": 60}, "band_gap_eV": {"HSE06": 1.28, "DD-r²SCAN": 1.4, "r²SCAN": 0.96}, "gap_under_pressure_meV_per_GPa": {"HSE06": 117.0, "DD-r²SCAN": 113.3, "r²SCAN": 110.7, "G₀W₀": 123.9}, "dipole_to_add_per_unit_charge_for_the_conduction_band_in_HSE06_eV": [8.4, 8.4, 8.4, 0.0, 0.0, 0.0]}, "states": [{"charge": -1, "net_spin_μB": 3, "structure_in_HSE06": {"point_group_within_0.04_Å": "-43m", "in_words": "One Co has 4 As at 2.43 Å, and lies on a site of Ga, which in the perfect crystal has 4 neighbours at a mean 2.46 Å. The largest moments, in μB, are 2.52 on Co.", "nearest_atoms_Å": ["Co 0.00 0.00 0.00", "As -1.40 -1.40 -1.40", "As 1.40 1.40 -1.40", "As 1.40 -1.40 1.40", "As -1.40 1.40 1.40"]}, "Bader_charges_and_volumes_in_HSE06": "Co +0.66 e and 15.4 Å³; the perfect host's As -0.82 e and 29.4 Å³; the perfect host's Ga +0.82 e and 16.5 Å³", "elastic_dipole_eV": {"HSE06": [-1.0, -1.0, -1.0, 0.0, 0.0, 0.0], "DD-r²SCAN": [-1.5, -1.5, -1.5, 0.0, 0.0, 0.0], "r²SCAN": [-2.1, -2.1, -2.1, 0.0, 0.0, 0.0]}, "relaxation_volume_Å3": {"HSE06": -2.2, "DD-r²SCAN": -3.2, "r²SCAN": -4.7}, "relaxation_volume_with_the_Fermi_level_at_the_conduction_band_Å3": {"HSE06": -20.9, "DD-r²SCAN": -21.3, "r²SCAN": -22.4}, "slopes_of_the_formation_energy": {"meV_per_%_of_biaxial_strain": {"(0 0 1)": {"HSE06": 11, "DD-r²SCAN": 17, "r²SCAN": 24}}, "meV_per_%_of_strain_under_uniaxial_stress": {"[1 1 0]": {"HSE06": 6, "DD-r²SCAN": 8, "r²SCAN": 12}}}}], "agreement_of_the_methods": "Each of the defect's volumes and slopes has 3 methods. Of the 4 that aren't close to zero, they agree on every sign, and their range is a median 54% of the largest size.", "series_in_HSE06": {"hydrostatic_pressure": {"volume_change_%": [-1.5, 0.0, 1.5], "pressure_GPa": [1.12, 0.0, -1.04], "band_gap_eV": [1.413, 1.285, 1.158], "charge_-1": {"change_in_formation_energy_meV": [-15, 0, 13], "mean_distance_from_Co_to_its_4_nearest_As_Å": [2.412, 2.426, 2.441]}}, "biaxial_strain_on_(0 0 1)": {"strain_%": [-2.0, -1.0, 0.0, 1.0, 2.0], "stress_GPa": [-2.67, -1.29, 0.0, 1.2, 2.32], "volume_change_per_unit_strain": 1.15, "band_gap_eV": [1.392, 1.342, 1.285, 1.114, 0.947], "rise_of_the_valence_top_beyond_its_mean_slope_meV": [82, 39, 0, 72, 141], "what_spin–orbit_coupling_would_add_to_that_rise_meV": [1, 1, 0, -29, -48], "charge_-1": {"change_in_formation_energy_meV": [-113, -52, 0, -63, -125], "mean_distance_from_Co_to_its_4_nearest_As_Å": [2.405, 2.415, 2.426, 2.437, 2.449]}}, "uniaxial_stress_along_[1 1 0]": {"strain_%": [-1.0, 0.0, 1.0], "stress_GPa": [-1.25, 0.0, 1.19], "volume_change_per_unit_strain": 0.56, "band_gap_eV": [1.27, 1.285, 1.2], "rise_of_the_valence_top_beyond_its_mean_slope_meV": [59, 0, 34], "what_spin–orbit_coupling_would_add_to_that_rise_meV": [-24, 0, -7], "charge_-1": {"change_in_formation_energy_meV": [-66, 0, -30], "mean_distance_from_Co_to_its_4_nearest_As_Å": [2.421, 2.426, 2.431]}}}, "run_times": ["HSE06 relaxation and search for lower states of the perfect supercell, in the DFT code (256 atoms): 90 s on one H200.", "HSE06 relaxation and search for lower states, in the DFT code (256 atoms): 111 s on one H200.", "HSE06 relaxations and searches for lower states under strain of the perfect supercell, in the DFT code, 3 runs (256 atoms): 169 to 311 s each on one H200.", "HSE06 relaxations and searches for lower states under strain, in the DFT code (256 atoms): 717 s on one H200.", "DD-r²SCAN relaxation and search for lower states of the perfect supercell, in the DFT code (256 atoms): 180 s on one H100.", "DD-r²SCAN relaxation and search for lower states, in the DFT code (256 atoms): 191 s on one H100.", "r²SCAN relaxation and search for lower states of the perfect supercell, in the DFT code (256 atoms): 332 s on 32 vCPUs (AMD EPYC).", "r²SCAN relaxation and search for lower states, in the DFT code (256 atoms): 690 s on 32 vCPUs (AMD EPYC)."]}